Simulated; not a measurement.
{"formula": "Au4In3Si", "space_group": "Pmm2", "property": "Bader charges", "method": {"name": "r²SCAN, with Bader's analysis of the density", "program": "our DFT code", "known_error": "In our tests on over 100 crystals, our DFT code's and VASP's mean charges of an element differed by 0.01 e in the median, and by about 0.3 e at most, in perchlorates, where our DFT code's match a calculation with all the electrons."}, "notes": ["Sites are numbered by element in the order of the structure's list, and are given only where an element's atoms differ by 0.05 e or more.", "A Bader charge is not an oxidation state: in a salt it's usually smaller, and in an alloy it also counts how the atoms share the space.", "Our own script averages the atoms' charges, and gives any maximum of the density on a bond between two like atoms of a non-metal or metalloid to those atoms.", "Electrons between the atoms, as in an electride, count as an atom's unless the density has a maximum there.", "The values leave out spin–orbit coupling."], "structure": {"cell": {"a": 3.657, "b": 4.16, "c": 10.579}, "sites": [["Au", "1a", 0, 0, 0], ["Au", "1b", 0, 0.5, 0.184], ["Au", "1c", 0.5, 0, 0.5204], ["Au", "1d", 0.5, 0.5, 0.7205], ["In", "1a", 0, 0, 0.7444], ["In", "1b", 0, 0.5, 0.4526], ["In", "1c", 0.5, 0, 0.2519], ["Si", "1d", 0.5, 0.5, 0.9621]], "relaxed_in": "r²SCAN", "starting_structure": "a guess, made by putting other elements into another crystal's structure, and relaxing or resizing it with learned potentials"}, "values": {"mean_charges_e": {"Au": -0.73, "In": 0.78, "Si": 0.55}, "charges_of_unlike_sites_e": {"Au1": -0.61, "Au2": -0.72, "Au3": -0.82, "Au4": -0.75, "In1": 0.84, "In2": 0.74, "In3": 0.76}, "mean_basin_volumes_Å3": {"Au": 22.7, "In": 18.0, "Si": 16.0}}, "ground_state": {"method": "r²SCAN", "program": "our DFT code", "energy_above_hull_meV_per_atom": 106, "magnetic_order": "none"}, "run_times": {"this_property": ["Our DFT code, r²SCAN single point with Bader charges (8 atoms, 540 k-points): 55 s on 4 vCPUs (Intel Xeon)."]}}